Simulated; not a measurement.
{"subject": "Segregation of Pb to the Σ5 (210)[001] symmetric tilt boundary of Cu (fcc)", "series": ["Guests at the Σ5 (210)[001] symmetric tilt boundary of Cu (fcc), in which the guest changes", "Pb at the grain boundaries of Cu (fcc), in which the boundary changes", "Pb at the Σ5 (210)[001] symmetric tilt boundary of fcc metals, in which the host changes"], "method": "Plane-wave PAW r²SCAN, at a cutoff of 450 eV, with no spin–orbit coupling, zero-point energy or entropy. The periodic cell has 180 sites and one guest for every 0.86 nm² of the boundary, 8.8 Å from its images. Its size is fixed, and its second boundary, whose atoms are held, is 12.3 Å away. The learned potential PET-MAD proposed forms at the boundary from 20 starts. r²SCAN relaxed 6 of those forms, mostly the likeliest to be lowest. The perfect crystal, in a cell of 108 sites, was searched likewise. The starts had the guest both on sites and in holes, and an atom that it replaces goes to the perfect crystal. A guest beside a vacancy wasn't tried, and a large one may lie lower there. Relaxations ran to 0.015 eV/Å, looser than the program's default, on 4 k-points with a Gaussian smearing of 0.25 eV. Each energy is a single point on 27 k-points, at a smearing of 0.15 eV, with a search for lower electronic states, extrapolated to no smearing. In those the program solves a few k-points and interpolates to the rest, which isn't its default, and the search's trials take a coarser mesh. The other cells' meshes are about as dense. The other methods are such single points on r²SCAN's lowest structures, scaled to their own volume of Cu: PBEsol (360 eV, lengths × 0.9964) and RPBE (360 eV, lengths × 1.0269). Neighbours are an element's atoms up to 1.25 times as far as its nearest. A segregation energy is a form's energy less that of the guest's lowest form in the perfect crystal, so a negative one means that the boundary binds it. Whether the guest would dissolve or precipitate isn't tested.", "known_errors": "In our tests on 14 cases in metals, twice the area moved the lowest segregation energy by 0.04 eV on average (6% of the mean size, and at most 0.20 eV), and the change in the work of separation by 0.05 eV on average (5% of the mean size, and at most 0.39 eV). Harder searches on other potentials found a form over 0.05 eV lower, in the bulk or at the boundary, in none of 40 random cases, and on the faces in 1 of 40.", "lab_check": "This sort missed its lab check, of segregation energies in metals. Differences between guests' enthalpies in one metal were off by 0.43 eV, or 139% of their measured size. The median of three of our higher-energy boundaries stood for a polycrystal. Ours is the lowest site's energy at 0 K, while a measurement is made hot, and averages over many sites.", "clean_boundary": {"method": "r²SCAN", "crystal": "fcc", "sigma": 5, "disorientation_deg": 36.87, "energy_J_m2": 0.999, "excess_volume_A": 0.35, "work_of_separation_J_m2": 2.86, "roomiest_hole_radius_A": 2.02, "roomiest_hole_radius_in_the_bulk_A": 1.79, "repeat_in_coincidence_cells": 1, "found_by": "A search of 1,082 trials on interatomic potentials, ranked by the learned PET-MAD, varied the grains' slide, the boundary's number of atoms and its repeat, at the crystal's composition. r²SCAN relaxed the lowest candidates, and this is the lowest of those that ended soundly, or the simplest that ties with it."}, "in_the_perfect_crystal": [{"form": "in place of Cu", "r²SCAN": {"site_without_the_guest": {"neighbours": "12 Cu at a mean 2.53 Å", "Voronoi_volume_A3": 11.4}, "guest_to_neighbours_A": {"Cu": [2.65, 2.65, 2.65, 2.65, 2.65, 2.65, 2.65, 2.65, 2.65, 2.65, 2.65, 2.65]}, "guest_Voronoi_volume_A3": 13.2, "largest_move_of_the_host_A": 0.12, "guest_Bader_charge_e": 0.13}}], "at_the_boundary": [{"form": "in place of Cu, on the plane (the roomiest site)", "such_places_per_nm2": 7.0, "r²SCAN": {"site_without_the_guest": {"neighbours": "12 Cu at a mean 2.63 Å", "Voronoi_volume_A3": 13.3}, "guest_to_neighbours_A": {"Cu": [2.73, 2.73, 2.73, 2.73, 2.74, 2.74, 2.75, 2.75, 2.76, 2.76, 2.78, 2.78]}, "guest_Voronoi_volume_A3": 15.2, "largest_move_of_the_host_A": 0.19, "guest_Bader_charge_e": 0.18, "segregation_energy_eV": -1.19}}, {"form": "on a site of Cu, whose atom it has pushed into a hole, on the plane", "such_places_per_nm2": 7.0, "r²SCAN": {"site_without_the_guest": {"neighbours": "12 Cu at a mean 2.63 Å", "Voronoi_volume_A3": 13.3}, "guest_to_neighbours_A": {"Cu": [2.68, 2.68, 2.71, 2.73, 2.73, 2.78, 2.78, 2.8, 2.8, 2.84, 2.84, 2.91, 2.91]}, "guest_Voronoi_volume_A3": 15.3, "largest_move_of_the_host_but_for_the_pushed_atom_A": 0.36, "guest_Bader_charge_e": 0.23, "segregation_energy_eV": -0.85}}, {"form": "in place of Cu, 1.7 Å from the plane", "such_places_per_nm2": 13.99, "r²SCAN": {"site_without_the_guest": {"neighbours": "11 Cu at a mean 2.55 Å", "Voronoi_volume_A3": 12.5}, "guest_off_that_site_A": 0.45, "guest_to_neighbours_A": {"Cu": [2.58, 2.59, 2.65, 2.66, 2.66, 2.76, 2.81, 2.82, 2.93, 2.94, 3.02, 3.06]}, "guest_Voronoi_volume_A3": 15.1, "largest_move_of_the_host_A": 0.32, "guest_Bader_charge_e": 0.21, "segregation_energy_eV": -0.85}}, {"form": "in place of Cu, 1.1 Å from the plane", "such_places_per_nm2": 13.99, "r²SCAN": {"site_without_the_guest": {"neighbours": "10 Cu at a mean 2.49 Å", "Voronoi_volume_A3": 11.8}, "guest_to_neighbours_A": {"Cu": [2.42, 2.61, 2.62, 2.64, 2.68, 2.68, 2.69, 2.74, 2.81, 2.83]}, "guest_Voronoi_volume_A3": 14.8, "largest_move_of_the_host_A": 0.38, "guest_Bader_charge_e": 0.13, "segregation_energy_eV": -0.61}}, {"form": "in place of Cu, 2.6 Å from the plane", "such_places_per_nm2": 13.99, "r²SCAN": {"site_without_the_guest": {"neighbours": "12 Cu at a mean 2.53 Å", "Voronoi_volume_A3": 11.5}, "guest_to_neighbours_A": {"Cu": [2.63, 2.64, 2.65, 2.66, 2.67, 2.68, 2.69, 2.72, 2.72, 2.72, 2.72, 2.75]}, "guest_Voronoi_volume_A3": 13.7, "largest_move_of_the_host_A": 0.3, "guest_Bader_charge_e": 0.13, "segregation_energy_eV": -0.23}}, {"form": "in place of Cu, 3.4 Å from the plane (the tightest site)", "such_places_per_nm2": 13.99, "r²SCAN": {"site_without_the_guest": {"neighbours": "12 Cu at a mean 2.53 Å", "Voronoi_volume_A3": 11.4}, "guest_to_neighbours_A": {"Cu": [2.54, 2.61, 2.62, 2.63, 2.66, 2.66, 2.67, 2.67, 2.7, 2.7, 2.78, 2.78]}, "guest_Voronoi_volume_A3": 13.4, "largest_move_of_the_host_A": 0.28, "guest_Bader_charge_e": 0.12, "segregation_energy_eV": -0.01}}], "lowest_form": {"segregation_energy_eV": {"r²SCAN": -1.19, "PBEsol": -1.19, "RPBE": -1.01}, "agreement": "The methods agree on the sign. In r²SCAN, PBEsol and RPBE the boundary binds the guest. They span 0.18 eV, or 15% of the largest."}, "cohesion": {"method": "The cell is parted at the weakest cut that was found for the clean boundary (others may be as weak) by 13 Å of vacuum, with a dipole correction, and relaxed. The change in the work of separation is the guest's energy on the faces less that in its lowest form at the boundary (Rice and Wang's measure), so a positive one strengthens it and a negative one embrittles it. This is ideal brittle parting, with no plasticity, and it matters only as far as the guest gathers there. r²SCAN relaxed 4 of the potential's forms on the faces.", "lab_check": "This sort passed its lab check, of the sign of a guest's effect on cohesion in metals. Most of those measurements are loose, and the size of the change is unchecked.", "with_the_guest_in_its_lowest_form_on_or_just_under_either_face": {"form": "in place of Cu, 0.7 Å beyond the outermost plane of a face", "r²SCAN": {"site_without_the_guest": {"neighbours": "6 Cu at a mean 2.46 Å"}, "guest_off_that_site_A": 0.66, "guest_to_neighbours_A": {"Cu": [2.77, 2.77, 2.77, 2.84, 2.85, 3.01]}, "largest_move_of_the_host_A": 0.05, "guest_Bader_charge_e": 0.27, "change_in_work_function_eV": -0.08, "segregation_energy_eV": -2.69}, "change_in_work_of_separation_eV_per_guest": {"r²SCAN": -1.5, "PBEsol": -1.42, "RPBE": -1.27}, "at_this_coverage": {"r²SCAN": {"J_m2": -0.28, "percent_of_the_clean_work": -9.8}}, "agreement": "The methods agree on the sign. In r²SCAN, PBEsol and RPBE it lowers the work of separation of the boundary. They span 0.23 eV, or 15% of the largest."}, "with_the_guest_left_where_that_cut_finds_it": "the same form"}, "structure": {"about": "The lowest form at the boundary, relaxed in r²SCAN, in Å, from the guest outwards. The boundary is normal to z.", "cell": [[10.727, 0.0, 0.0], [3.576, 7.995, 0.0], [0.0, 0.0, 24.686]], "atoms": "Pb 0.00 0.00 0.00; Cu -1.88 1.60 -1.16; Cu -1.88 1.60 1.16; Cu 1.88 1.61 -1.16; Cu 1.88 1.61 1.16; Cu 1.86 -0.85 -1.83; Cu 1.86 -0.85 1.83; Cu -1.86 -0.87 -1.83; Cu -1.86 -0.87 1.83; Cu 0.01 -2.50 1.17; Cu 0.01 -2.50 -1.16; Cu 0.00 0.77 -2.68; Cu 0.00 0.77 2.68; Cu 0.00 3.14 1.69; Cu 0.00 3.14 -1.69; Cu -3.59 -0.03 0.00; Cu 3.61 0.00 0.00; Cu 0.00 -1.64 3.44; Cu 0.00 -1.64 -3.44; Cu 1.81 3.99 0.00; Cu 1.80 -3.99 0.00; Cu 3.58 -2.43 -1.14; Cu 3.58 -2.43 1.14; Cu -3.58 -2.46 -1.14; Cu -3.58 -2.46 1.14; Cu -3.60 0.72 -2.62; Cu -3.60 0.72 2.62; Cu 3.62 0.72 -2.61; Cu 3.62 0.72 2.61; Cu -1.80 2.35 -3.44; Cu 1.81 2.35 -3.44; Cu -1.80 2.35 3.44; Cu 1.81 2.35 3.44; Cu 1.80 -3.27 -2.60; Cu 1.81 -3.27 2.61; Cu -1.79 -3.31 2.59; Cu -1.79 -3.31 -2.59; Cu -1.80 -0.06 -4.22; Cu -1.80 -0.06 4.22; Cu 1.81 -0.06 -4.22; Cu 1.81 -0.06 4.22; Cu -3.61 3.18 1.71; Cu 3.63 3.15 1.72; Cu -3.61 3.18 -1.71; Cu 3.63 3.15 -1.72; Cu -3.60 -1.67 -3.43; Cu -3.60 -1.67 3.44; Cu 3.61 -1.66 -3.44; Cu 3.61 -1.65 3.44; Cu 0.00 1.54 -5.02; Cu 0.00 1.54 5.02; Cu -5.35 -0.86 1.70; Cu -5.35 -0.86 -1.70; Cu 5.38 1.55 -1.14; Cu 5.38 1.55 1.14; Cu 0.00 3.92 4.18; Cu 0.00 3.92 -4.18; Cu -1.79 -2.47 -4.99; Cu -1.79 -2.47 4.99; Cu 1.80 -2.45 5.00; Cu 1.80 -2.46 -5.00; Cu 0.00 -0.85 -5.81; Cu 0.00 -0.85 5.81; Cu -3.58 1.54 -5.01; Cu -3.58 1.54 5.01; Cu 3.59 1.54 -5.01; Cu 3.59 1.54 5.01; Cu -5.38 -3.99 0.00; Cu -3.57 3.93 -4.19; Cu -3.57 3.93 4.20; Cu 3.59 3.94 -4.19; Cu 3.59 3.94 4.18; Cu 5.37 2.36 -3.43; Cu 5.37 2.36 3.43; Cu -5.36 -3.30 -2.58; Cu -5.36 -3.30 2.58; Cu -5.36 -0.07 -4.21; Cu -5.36 -0.07 4.21; Cu 1.80 3.14 -5.81; Cu -1.79 3.14 -5.82; Cu 1.80 3.15 5.81; Cu -1.79 3.14 5.82; Cu -1.79 0.74 -6.59; Cu 1.80 0.75 -6.59; Cu 1.80 0.75 6.59; Cu -1.79 0.74 6.59; Cu -3.58 -0.86 -5.81; Cu -3.58 -0.86 5.82; Cu 3.59 -0.86 -5.82; Cu 3.59 -0.86 5.82; Cu 0.00 -3.25 6.57; Cu 0.00 -3.25 -6.58; Cu -5.36 -2.48 -5.00; Cu -5.36 -2.48 5.00; Cu 0.01 2.35 7.40; Cu 0.01 2.35 -7.40; Cu -1.78 -1.65 -7.39; Cu -1.78 -1.65 7.39; Cu 1.79 -1.65 -7.39; Cu 1.79 -1.64 7.39; Cu -3.57 -3.26 -6.58; Cu -3.57 -3.26 6.58; Cu 3.58 -3.25 -6.58; Cu 3.58 -3.25 6.58; Cu 0.00 -0.05 -8.20; Cu 0.01 -0.04 8.20; Cu 5.37 3.15 -5.81; Cu 5.37 3.15 5.81; Cu 5.37 0.75 -6.59; Cu 5.37 0.75 6.59; Cu -3.57 2.35 -7.40; Cu -3.57 2.35 7.40; Cu 3.58 2.36 -7.40; Cu 3.58 2.36 7.40; Cu -3.57 -0.05 -8.20; Cu -3.57 -0.05 8.21; Cu 3.58 -0.05 -8.20; Cu 3.58 -0.05 8.21; Cu -1.78 1.54 -8.95; Cu -1.78 1.54 8.95; Cu 1.79 1.54 -8.95; Cu 1.80 1.54 8.95; Cu -5.36 -1.65 -7.39; Cu 1.79 3.95 -8.20; Cu -1.78 3.95 -8.20; Cu 1.79 3.95 8.20; Cu 0.00 -2.46 -8.95; Cu -1.78 3.95 8.20; Cu 0.01 -2.46 8.95; Cu -5.36 -1.65 7.40; Cu -3.57 -2.46 -8.95; Cu -3.57 -2.46 8.95; Cu 3.58 -2.46 -8.95; Cu 3.58 -2.46 8.95; Cu -1.78 -0.82 -9.79; Cu -1.78 -0.82 9.79; Cu 1.79 -0.82 -9.79; Cu 1.79 -0.82 9.79; Cu 0.01 3.18 9.79; Cu 0.01 3.18 -9.79; Cu 5.37 1.54 -8.95; Cu 5.37 1.54 8.95; Cu 5.37 3.95 -8.20; Cu 5.37 3.96 8.20; Cu 0.01 0.75 -10.67; Cu 0.01 0.75 10.67; Cu -3.57 3.18 -9.79; Cu -3.57 3.18 9.79; Cu 3.58 3.18 -9.79; Cu 3.58 3.18 9.79; Cu -5.36 -0.82 -9.79; Cu -5.36 -0.82 9.79; Cu -3.57 0.75 -10.67; Cu -3.57 0.75 10.67; Cu 3.58 0.75 -10.67; Cu 3.58 0.75 10.67; Cu -1.78 -3.25 -10.67; Cu -1.78 -3.25 10.67; Cu 1.79 -3.25 -10.67; Cu 1.79 -3.25 10.67; Cu 0.00 -1.66 -11.21; Cu 0.00 -1.66 11.21; Cu -1.78 2.33 -11.21; Cu 1.79 2.33 -11.21; Cu -1.78 2.33 11.21; Cu 1.79 2.33 11.21; Cu -3.57 -1.66 -11.21; Cu -3.57 -1.66 11.21; Cu 3.58 -1.66 -11.21; Cu 3.58 -1.66 11.21; Cu -5.36 -3.25 -10.67; Cu -5.36 -3.25 10.67; Cu -1.78 -0.12 -12.34; Cu 1.79 -0.12 -12.34; Cu 5.37 2.33 -11.21; Cu 5.37 2.33 11.21; Cu 0.01 3.88 -12.34; Cu -3.57 3.88 -12.34; Cu 3.58 3.88 -12.34; Cu -5.36 -0.12 -12.34"}, "run_times": ["relaxations with the learned potential PET-MAD, which propose the guest's sites, 3 runs (108 to 180 atoms): 167 to 191 s each on 16 vCPUs (AMD EPYC).", "r²SCAN relaxation, 5 runs (108 to 180 atoms): 94 to 337 s each on 8 vCPUs (AMD EPYC).", "r²SCAN single point, with a search for lower electronic states, in the DFT code, 8 runs (108 to 181 atoms): 354 to 1,014 s each on 16 vCPUs (AMD EPYC).", "PBEsol stresses of the perfect crystal, for its lattice, in the DFT code (1 atoms): 4 s on 16 vCPUs (AMD EPYC).", "PBEsol single point, with a search for lower electronic states, in the DFT code, 2 runs (108 atoms): 319 to 382 s each on 8 vCPUs (AMD EPYC).", "RPBE stresses of the perfect crystal, for its lattice, in the DFT code (1 atoms): 5 s on 16 vCPUs (AMD EPYC).", "RPBE single point, with a search for lower electronic states, in the DFT code, 2 runs (108 atoms): 429 to 466 s each on 8 vCPUs (AMD EPYC).", "r²SCAN relaxation, 7 runs (180 to 181 atoms): 110 to 170 s each on 16 vCPUs (AMD EPYC).", "r²SCAN single point, with a search for lower electronic states, in the DFT code, 3 runs (180 to 181 atoms): 73 to 105 s each on one H200.", "PBEsol single point, with a search for lower electronic states, in the DFT code, 3 runs (180 atoms): 28 to 39 s each on one H200.", "RPBE single point, with a search for lower electronic states, in the DFT code, 2 runs (180 atoms): 28 to 36 s each on one H200.", "RPBE single point, with a search for lower electronic states, in the DFT code (180 atoms): 31 s on one H100.", "r²SCAN relaxation, 5 runs (180 to 181 atoms): 12 to 21 s each on one H200.", "r²SCAN relaxation (181 atoms): 13 s on one H100.", "r²SCAN single point, with a search for lower electronic states, in the DFT code (180 atoms): 94 s on one H100.", "PBEsol single point, with a search for lower electronic states, in the DFT code (180 atoms): 823 s on 16 vCPUs (AMD EPYC).", "RPBE single point, with a search for lower electronic states, in the DFT code (180 atoms): 585 s on 16 vCPUs (AMD EPYC)."]}